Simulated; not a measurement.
{"formula": "Na2PH", "space_group": "Cmcm", "property": "band gap", "method": {"name": "HSE06, without phonons or spin–orbit coupling, but for the values that name the coupling", "program": "dft", "known_error": "In our tests on 150 semiconductors to which it gave 1 to 4 eV, HSE06 missed the measured gap by 0.3 eV on average, and was up to about 1 eV too narrow in ionic ones."}, "values": {"band_gap_eV": 2.2, "gap_type": "direct", "valence_top_at": "Γ", "conduction_bottom_at": "Γ", "least_direct_gap_eV": 2.2, "band_gap_with_spin_orbit_eV": 2.19}, "structure": {"cell": {"a": 7.079, "b": 6.43, "c": 7.067}, "sites": [["Na", "8e", 0.247, 0, 0], ["P", "4c", 0, 0.2458, 0.25], ["H", "4c", 0, 0.4697, 0.25]], "relaxed_in": "r²SCAN", "starting_structure": "a guess, made by putting other elements into another crystal's structure, and relaxing or resizing it with learned potentials"}, "ground_state": {"method": "r²SCAN", "program": "dft", "energy_above_hull_meV_per_atom": 0, "band_gap_eV": 1.91, "magnetic_order": "none"}, "notes_on_the_results": {"notes": ["The gap with spin–orbit coupling is HSE06's, less the 0.01 eV that the coupling takes from the gap in r²SCAN on this structure."]}, "run_times": {"this_property": ["HSE06 single point (8 atoms, 64 k-points): 7 s on 16 vCPUs (AMD EPYC).", "r²SCAN+SOC single point with band energies (8 atoms, 72 k-points, with a search for the band edges over many further k-points): 5 s on 16 vCPUs (AMD EPYC).", "Together these used 3.2 vCPU-minutes.", "Of these, the runs added for a study of the band edges with spin–orbit coupling (methods run: r²SCAN+SOC) used 80 vCPU-seconds.", "A calculation may also rest on runs that weren't added for it."]}}